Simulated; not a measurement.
{"material": "F-43m BAs(110) on P-3m1 ZrSe₂(0001)", "family": "junctions of semiconductors and insulators", "design": {"substrate": "ZrSe2", "film": "BAs", "fit": 1}, "method": "One abrupt interface between two stoichiometric slabs in vacuum, at 0 K, with the film strained to the substrate. Indices are on the axes of each space group's standard setting. Each crystal was relaxed beforehand in r²SCAN+rVV10 in VASP. The learned potential PET-MAD ranked its faces and endings, and with D3 chose the arrangement, and but for magnetic metals and some other magnets set the film's thinning and inner displacements and each slab's far face, which DFT holds as they are. r²SCAN+rVV10 in our DFT code (PAW, 480 eV, dipole correction) relaxed up to 6 Å on each side of the interface, and the same atoms of each slab alone, for up to three pairs of endings. The values are those of the pair with the highest work of separation less the cost of its two cuts, which is the potential's less what the bare slabs gain in DFT. Band edges are those of the unstrained bulk crystals in HSE06, plus any spin–orbit shift from r²SCAN in VASP, lined up by the atoms' potentials in each slab's middle, and followed to the interface along any field there.", "check_against_measurements": {"summary": "The valence offsets were compared with published measurements on 103 pairs, whatever face was measured, and the conduction offsets on 40, many of them derived from measured gaps. They were 0.91 and 0.93 eV off (root mean square). Half of the valence offsets were within 0.38 eV, but 19 missed by over 1 eV, and the worst by 3.9 eV. Sorted afterwards, those with a face that is said to be made neutral by a partly filled plane, or with a warning of a field, did no better than predicting no change, and those with a gap of over 6 eV were about 1.2 eV off. The work and the dipole are unchecked. About a fifth of the library was added after this comparison: most of its magnets, ordered alloys and semimetals, every crystal of over 24 atoms, and those with Pr, Nd or a noble gas.", "properties": {"valence offset": {"bar": "missed, with a mean error in a change of 0.92 eV, against a bar of 0.35 and 1.76 for predicting no change", "least_change_taken_as_resolved": "0.95 eV"}, "conduction offset": {"bar": "missed, with a mean error in a change of 0.70 eV, against a bar of 0.35 and 1.42 for predicting no change", "least_change_taken_as_resolved": "0.95 eV"}}}, "known_limit": "Our DFT code often warns that a k-mesh, which is shifted off Γ, lacks the crystal's symmetry. For 107 bulk crystals with that warning, the HSE06 gaps were within 0.1 eV of VASP's. Its effect on the slabs is untested.", "warnings": ["Nothing tests how far the two crystals would react in time, or whether this interface could be grown. Other faces, endings or oxygen contents can give very different values."], "caution": "Some of these results are doubtful; see the notes after them.", "substrate": {"formula": "ZrSe2", "space_group": "P-3m1", "lattice_lengths_A": [3.796, 3.796, 6.192], "face": "(0001)", "cells_in_the_ending": 1, "outer_planes_before_relaxing": "Se, Zr at 1.6 Å", "on_the_relaxed_bare_face": "each element's outermost atom lies at a depth of 0.0 Å for Se and 1.6 Å for Zr", "hse06_gap_eV": 0.85, "r2scan_rvv10_gap_without_spin_orbit_coupling_eV": 0.6, "spin_orbit_coupling_included": true, "bare_ionisation_energy_eV": 5.94, "bare_electron_affinity_eV": 5.1}, "film": {"formula": "BAs", "space_group": "F-43m", "lattice_lengths_A": [4.78, 4.78, 4.78], "face": "(110)", "cells_in_the_ending": 1, "outer_planes_before_relaxing": "BAs, BAs at 1.7 Å", "on_the_relaxed_bare_face": "each element's outermost atom lies at a depth of 0.0 Å for As and 0.6 Å for B", "note": "The lattice lengths are the unstrained crystal's, and the bare levels the strained film's.", "hse06_gap_eV": 1.75, "r2scan_rvv10_gap_without_spin_orbit_coupling_eV": 1.34, "spin_orbit_coupling_included": true, "bare_ionisation_energy_eV": 5.33, "bare_electron_affinity_eV": 3.57}, "fit": "4 cells of BAs(110) on 5 of ZrSe₂(0001), with [1-10] along [1-100], in 62.4 Å² and 172 atoms; the film is strained by −0.7% and −2.8% in the plane and +0.5% along its normal", "values": {"valence_offset_eV": 0.46, "conduction_offset_eV": 1.37, "work_of_separation_J_per_m2": 0.29, "shortest_distance_across_A": 3.5, "interface_dipole_eV": -0.16, "alignment": "staggered (type II), with the lower conduction edge in ZrSe₂ and the higher valence edge in BAs"}, "standard_errors": {"valence_offset_eV": 0.2, "conduction_offset_eV": 0.2, "interface_dipole_eV": 0.2}, "definitions": {"valence_offset_eV": "The film's valence edge less the substrate's.", "conduction_offset_eV": "The film's conduction edge less the substrate's.", "work_of_separation_J_per_m2": "The energy to part the interface into two relaxed slabs, with the film still strained.", "shortest_distance_across_A": "The shortest distance between an atom of the substrate and one of the film.", "interface_dipole_eV": "How far joining raises the film's levels against the substrate's, from where a common vacuum level puts them.", "standard_errors": "Rough allowances for tied endings, a field in a slab, charge in r²SCAN's bands or a semimetal's gap on the k-mesh. They aren't statistical, and leave out the method's own error."}, "search": ["the learned potential PET-MAD, with D3's dispersion, relaxed 32 placings, and has a work of separation of 0.33 J/m² for this one", "ZrSe₂ ends, before relaxing and in one cell of its face, in Se, Zr at 1.6 Å", "BAs ends, before relaxing and in one cell of its face, in BAs, BAs at 1.7 Å"], "other_endings": [], "bonding": "shortest distance across 3.50 Å (As–Se, the film's atom first); contacts within 1.17 times their covalent radii and 0.7 Å of both atoms' shortest: none", "structure": {"cell_A": [[0.0, 6.575, 0.0], [-9.49, -3.287, 0.0], [0.0, 0.0, 60.48]], "symbols": "Se Zr Se Se Zr Se Se Zr Se Se Zr Se Se Zr Se Se Zr Se Se Zr Se Se Zr Se Se Zr Se Se Zr Se Se Zr Se Se Zr Se Se Zr Se Se Zr Se Se Zr Se Se Zr Se Se Zr Se Se Zr Se Se Zr Se Se Zr Se B As B As B As B As B As B As B As B As B As B As B As B As B As B As B As B As B As B As B As B As B As B As B As B As B As B As B As B As B As B As B As B As B As B As B As B As B As B As B As B As B As B As B As B As B As B As B As B As B As B As B As B As B As B As B As B As", "substrate_atoms": 60, "positions_from_the_learned_potential_A": [[-5.69, 1.1, 6.72], [-7.6, -0.01, 8.28], [-7.59, 2.19, 9.84], [-5.69, 1.1, 12.86], [-7.59, 0.0, 14.43], [-7.59, 2.19, 15.99], [-5.69, 1.1, 19.05], [-7.59, 0.0, 20.62], [-7.59, 2.19, 22.19], [-5.68, 1.11, 25.17], [-7.58, 0.0, 26.73], [-7.58, 2.2, 28.32], [-1.9, 1.1, 6.72], [-3.8, -0.01, 8.28], [-3.8, 2.19, 9.84], [-1.9, 1.1, 12.86], [-3.8, 0.0, 14.43], [-3.8, 2.19, 15.99], [-1.9, 1.1, 19.05], [-3.8, 0.0, 20.62], [-3.8, 2.19, 22.19], [-1.88, 1.11, 25.18], [-3.78, 0.0, 26.72], [-3.78, 2.2, 28.34], [-3.79, 4.38, 6.72], [-5.7, 3.28, 8.28], [-5.7, -1.09, 9.84], [-3.8, 4.38, 12.86], [-5.69, 3.29, 14.43], [-5.69, -1.1, 15.99], [-3.8, 4.38, 19.05], [-5.69, 3.29, 20.62], [-5.69, -1.1, 22.19], [-3.78, 4.38, 25.19], [-5.68, 3.28, 26.74], [-5.67, -1.09, 28.27], [-7.59, -2.19, 6.72], [-0.0, 6.57, 8.28], [-0.0, 2.19, 9.84], [-7.59, -2.19, 12.86], [0.0, 0.0, 14.43], [-0.0, 2.19, 15.99], [-7.59, -2.19, 19.05], [0.0, 0.0, 20.62], [-0.0, 2.19, 22.19], [-7.58, -2.19, 25.18], [-9.47, 3.28, 26.74], [-9.45, -1.09, 28.31], [-9.49, 1.1, 6.72], [-1.9, 3.28, 8.28], [-1.9, 5.48, 9.84], [-9.49, 1.1, 12.86], [-1.9, 3.29, 14.43], [-1.9, 5.48, 15.99], [-9.49, 1.1, 19.05], [-1.9, 3.29, 20.62], [-1.9, 5.48, 22.19], [-9.48, 1.1, 25.19], [-1.89, 3.28, 26.75], [-1.89, 5.49, 28.28], [-2.67, 0.59, 53.21], [-3.69, 2.24, 53.76], [-0.02, 2.24, 51.9], [-1.2, 0.6, 51.88], [-2.39, 0.6, 50.17], [-3.59, 2.24, 50.19], [-4.76, 2.24, 48.49], [-1.21, 0.6, 48.49], [-2.39, 0.6, 46.79], [-3.59, 2.24, 46.79], [-4.76, 2.24, 45.09], [-1.21, 0.6, 45.09], [-2.39, 0.6, 43.39], [-3.59, 2.24, 43.39], [-0.01, 2.24, 41.7], [-1.21, 0.6, 41.7], [-2.39, 0.6, 40.0], [-3.59, 2.24, 40.0], [-4.76, 2.24, 38.3], [-1.21, 0.6, 38.3], [-2.39, 0.6, 36.6], [-3.59, 2.24, 36.6], [-4.76, 2.24, 34.92], [-1.22, 0.6, 34.9], [-2.39, 0.6, 33.19], [-3.58, 2.24, 33.21], [-5.04, 2.24, 31.85], [-1.32, 0.59, 31.33], [-7.42, 3.88, 53.21], [-8.43, -1.05, 53.76], [-4.76, -1.05, 51.9], [-5.95, 3.88, 51.88], [-7.13, 3.88, 50.17], [-8.34, -1.05, 50.19], [-0.01, 2.24, 48.49], [-5.96, 3.88, 48.49], [-7.13, 3.88, 46.79], [-8.33, -1.05, 46.79], [-0.01, 2.24, 45.09], [-5.96, 3.88, 45.09], [-7.13, 3.88, 43.39], [-8.33, -1.05, 43.39], [-4.76, -1.05, 41.7], [-5.96, 3.88, 41.7], [-7.13, 3.88, 40.0], [-8.33, -1.05, 40.0], [-0.01, 2.24, 38.3], [-5.96, 3.88, 38.3], [-7.13, 3.88, 36.6], [-8.33, -1.05, 36.6], [-0.02, 2.24, 34.92], [-5.96, 3.88, 34.91], [-7.13, 3.88, 33.2], [-8.32, -1.05, 33.21], [-0.3, 2.23, 31.87], [-6.06, 3.88, 31.34], [-2.68, 3.88, 53.21], [-3.69, -1.05, 53.76], [-0.02, 5.53, 51.9], [-1.2, 3.88, 51.88], [-2.39, 3.88, 50.17], [-3.59, -1.05, 50.19], [-4.76, -1.05, 48.49], [-1.21, 3.88, 48.49], [-2.39, 3.88, 46.79], [-3.59, -1.05, 46.79], [-4.76, -1.05, 45.09], [-1.21, 3.88, 45.09], [-2.39, 3.88, 43.39], [-3.59, -1.05, 43.39], [-0.01, 5.53, 41.7], [-1.21, 3.88, 41.7], [-2.39, 3.88, 40.0], [-3.59, -1.05, 40.0], [-4.76, -1.05, 38.3], [-1.21, 3.88, 38.3], [-2.39, 3.88, 36.6], [-3.59, -1.05, 36.6], [-4.76, -1.05, 34.92], [-1.22, 3.89, 34.91], [-2.39, 3.88, 33.2], [-3.57, -1.05, 33.21], [-5.04, -1.05, 31.87], [-1.32, 3.88, 31.34], [-7.42, 0.59, 53.21], [-8.43, 2.24, 53.76], [-4.76, 2.24, 51.9], [-5.95, 0.6, 51.88], [-7.13, 0.6, 50.17], [-8.34, 2.24, 50.19], [-0.01, 5.53, 48.49], [-5.96, 0.6, 48.49], [-7.13, 0.6, 46.79], [-8.33, 2.24, 46.79], [-0.01, 5.53, 45.09], [-5.96, 0.6, 45.09], [-7.13, 0.6, 43.39], [-8.33, 2.24, 43.39], [-4.76, 2.24, 41.7], [-5.96, 0.6, 41.7], [-7.13, 0.6, 40.0], [-8.33, 2.24, 40.0], [-0.01, 5.53, 38.3], [-5.96, 0.6, 38.3], [-7.13, 0.6, 36.6], [-8.33, 2.24, 36.6], [-0.02, 5.53, 34.92], [-5.96, 0.6, 34.91], [-7.13, 0.59, 33.19], [-8.32, 2.24, 33.21], [-0.3, 5.53, 31.86], [-6.06, 0.59, 31.33]], "relaxed_positions_A": [[-5.69, 1.1, 6.72], [-7.6, -0.01, 8.28], [-7.59, 2.19, 9.84], [-5.69, 1.1, 12.86], [-7.59, 0.0, 14.43], [-7.59, 2.19, 15.99], [-5.69, 1.1, 19.05], [-7.59, 0.0, 20.62], [-7.59, 2.19, 22.19], [-5.68, 1.1, 25.17], [-7.58, 0.0, 26.73], [-7.58, 2.19, 28.31], [-1.9, 1.1, 6.72], [-3.8, -0.01, 8.28], [-3.8, 2.19, 9.84], [-1.9, 1.1, 12.86], [-3.8, 0.0, 14.43], [-3.8, 2.19, 15.99], [-1.9, 1.1, 19.05], [-3.8, 0.0, 20.62], [-3.8, 2.19, 22.19], [-1.88, 1.11, 25.17], [-3.78, 0.0, 26.72], [-3.79, 2.19, 28.33], [-3.79, 4.38, 6.72], [-5.7, 3.28, 8.28], [-5.7, -1.09, 9.84], [-3.8, 4.38, 12.86], [-5.69, 3.29, 14.43], [-5.69, -1.1, 15.99], [-3.8, 4.38, 19.05], [-5.69, 3.29, 20.62], [-5.69, -1.1, 22.19], [-3.78, 4.37, 25.18], [-5.68, 3.28, 26.74], [-5.67, -1.09, 28.27], [-7.59, -2.19, 6.72], [-0.0, 6.57, 8.28], [-0.0, 2.19, 9.84], [-7.59, -2.19, 12.86], [0.0, 0.0, 14.43], [0.0, 2.19, 15.99], [-7.59, -2.19, 19.05], [0.0, 0.0, 20.62], [0.0, 2.19, 22.19], [-7.58, -2.19, 25.17], [-9.47, 3.28, 26.73], [-9.46, -1.1, 28.31], [-9.49, 1.1, 6.72], [-1.9, 3.28, 8.28], [-1.9, 5.48, 9.84], [-9.49, 1.1, 12.86], [-1.9, 3.29, 14.43], [-1.9, 5.48, 15.99], [-9.49, 1.1, 19.05], [-1.9, 3.29, 20.62], [-1.9, 5.48, 22.19], [-9.48, 1.09, 25.18], [-1.89, 3.29, 26.74], [-1.89, 5.49, 28.28], [-2.67, 0.6, 53.24], [-3.68, 2.24, 53.79], [-0.01, 2.24, 51.93], [-1.19, 0.6, 51.91], [-2.38, 0.6, 50.2], [-3.58, 2.24, 50.22], [-4.75, 2.24, 48.52], [-1.21, 0.6, 48.52], [-2.38, 0.6, 46.82], [-3.58, 2.24, 46.82], [-4.75, 2.24, 45.12], [-1.21, 0.6, 45.12], [-2.38, 0.6, 43.42], [-3.58, 2.24, 43.42], [-0.0, 2.24, 41.73], [-1.21, 0.6, 41.72], [-2.38, 0.6, 40.03], [-3.58, 2.24, 40.03], [-4.75, 2.24, 38.33], [-1.21, 0.6, 38.33], [-2.38, 0.6, 36.63], [-3.58, 2.24, 36.63], [-4.76, 2.24, 34.95], [-1.21, 0.6, 34.92], [-2.39, 0.6, 33.23], [-3.57, 2.24, 33.23], [-5.05, 2.24, 31.89], [-1.33, 0.6, 31.36], [-7.41, 3.88, 53.24], [-8.42, -1.05, 53.79], [-4.75, -1.05, 51.93], [-5.94, 3.88, 51.91], [-7.13, 3.88, 50.2], [-8.33, -1.04, 50.22], [-0.0, 2.24, 48.52], [-5.95, 3.89, 48.52], [-7.12, 3.89, 46.82], [-8.32, -1.05, 46.82], [-0.0, 2.24, 45.12], [-5.95, 3.89, 45.12], [-7.12, 3.89, 43.42], [-8.32, -1.05, 43.42], [-4.75, -1.05, 41.73], [-5.95, 3.89, 41.72], [-7.12, 3.89, 40.03], [-8.32, -1.05, 40.03], [-0.0, 2.24, 38.33], [-5.95, 3.89, 38.33], [-7.12, 3.89, 36.63], [-8.32, -1.05, 36.63], [-0.01, 2.24, 34.95], [-5.96, 3.88, 34.93], [-7.13, 3.88, 33.23], [-8.31, -1.05, 33.24], [-0.3, 2.24, 31.9], [-6.07, 3.89, 31.36], [-2.67, 3.88, 53.24], [-3.68, -1.05, 53.79], [-0.01, 5.53, 51.93], [-1.19, 3.88, 51.91], [-2.38, 3.88, 50.2], [-3.58, -1.04, 50.22], [-4.75, -1.05, 48.52], [-1.21, 3.89, 48.52], [-2.38, 3.89, 46.82], [-3.58, -1.05, 46.82], [-4.75, -1.05, 45.12], [-1.21, 3.89, 45.12], [-2.38, 3.89, 43.42], [-3.58, -1.05, 43.42], [-0.0, 5.53, 41.73], [-1.21, 3.89, 41.72], [-2.38, 3.89, 40.03], [-3.58, -1.05, 40.03], [-4.75, -1.05, 38.33], [-1.21, 3.89, 38.33], [-2.38, 3.89, 36.63], [-3.58, -1.05, 36.63], [-4.76, -1.05, 34.95], [-1.21, 3.88, 34.93], [-2.39, 3.89, 33.23], [-3.57, -1.05, 33.24], [-5.05, -1.05, 31.9], [-1.33, 3.88, 31.36], [-7.41, 0.6, 53.24], [-8.42, 2.24, 53.79], [-4.75, 2.24, 51.93], [-5.94, 0.6, 51.91], [-7.13, 0.6, 50.2], [-8.33, 2.24, 50.22], [-0.0, 5.53, 48.52], [-5.95, 0.6, 48.52], [-7.12, 0.6, 46.82], [-8.32, 2.24, 46.82], [-0.0, 5.53, 45.12], [-5.95, 0.6, 45.12], [-7.12, 0.6, 43.42], [-8.32, 2.24, 43.42], [-4.75, 2.24, 41.73], [-5.95, 0.6, 41.72], [-7.12, 0.6, 40.03], [-8.32, 2.24, 40.03], [-0.0, 5.53, 38.33], [-5.95, 0.6, 38.33], [-7.12, 0.6, 36.63], [-8.32, 2.24, 36.63], [-0.02, 5.53, 34.95], [-5.96, 0.6, 34.92], [-7.13, 0.6, 33.22], [-8.32, 2.24, 33.23], [-0.31, 5.53, 31.9], [-6.07, 0.6, 31.35]], "largest_force_eV_per_A": 0.033}, "notes_on_the_results": {"warnings": ["In r²SCAN's narrower gaps the two crystals' bands overlap, so charge that passes between them may make the offsets too small."]}, "run_times": ["structure search with the learned potential PET-MAD and D3 (172 atoms): 369 s on 16 vCPUs (AMD EPYC).", "r²SCAN+rVV10 potentials and edges of a bulk crystal in our DFT code, 2 runs (2 to 3 atoms): 4 to 6 s each on 16 vCPUs (AMD EPYC).", "HSE06 band edges of a bulk crystal in our DFT code, 2 runs (2 to 3 atoms): 7 to 8 s each on 16 vCPUs (AMD EPYC, Intel Xeon).", "r²SCAN+rVV10 relaxation of a slab in our DFT code, 3 runs (60 to 172 atoms): 87 to 1,070 s each on 16 vCPUs (Intel Xeon).", "r²SCAN+rVV10 single point of a slab in our DFT code, 3 runs (60 to 172 atoms): 40 to 509 s each on 16 vCPUs (Intel Xeon)."]}